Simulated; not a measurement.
{"material": "P6₃/mmc AuSn(10-10) on Fd-3m MgAl₂O₄(100)", "family": "metals on semiconductors and insulators", "design": {"substrate": "MgAl2O4", "film": "AuSn", "fit": 1}, "method": "One abrupt interface between two stoichiometric slabs in vacuum, at 0 K, with the film strained to the substrate. Indices are on the axes of each space group's standard setting. Each crystal was relaxed beforehand in r²SCAN+rVV10 in VASP. The learned potential PET-MAD ranked its faces and endings, and with D3 chose the arrangement, and but for magnetic metals and some other magnets set the film's thinning and inner displacements and each slab's far face, which DFT holds as they are. r²SCAN+rVV10 in our DFT code (PAW, 480 eV, dipole correction) relaxed up to 6 Å on each side of the interface, and the same atoms of each slab alone, for up to three pairs of endings. The values are those of the pair with the highest work of separation less the cost of its two cuts, which is the potential's less what the bare slabs gain in DFT. That pair's bare substrate is then looked up in a table, made once beforehand, of the slabs that this library's calculations relaxed for the same cut of that face. The lowest in the same cell and on the same k-mesh is taken, unless one on another mesh, or in a smaller cell that tiles this one, is clearly lower. Any with more paired anions is passed over. The table's slab is run as it stands, in this cell and on this k-mesh, and here it's 0.81 J/m² lower than the search's own. So the work of separation, the substrate's bare levels and the dipole are that slab's. The bare film is the search's own, and may not be its lowest. The film is then joined to that slab again, as it is wherever under 0.5 J/m² of work is left. On that build the new cell ends 0.32 J/m² below the first, so it's reported, and its positions from the learned potential are that placing's. The single points of both bare slabs are then that build's too, as are the bulk runs that line the slabs up. HSE06's edges are from an earlier build, and keep the places that they have there against the middle of r²SCAN+rVV10's gap. Band edges are those of the unstrained bulk crystals in HSE06, plus any spin–orbit shift, lined up by the atoms' potentials in each slab's middle, and followed to the interface along any field there.", "check_against_measurements": {"summary": "The barriers were compared with published measurements on 249 pairs, whatever face was measured and with a pair's two barriers related by its measured gap, and were 0.45 eV off for electrons and 0.53 for holes (root mean square), with the largest misses on wide gaps. Their differences between two substrates under one metal beat predicting none, though for electrons only narrowly without the gaps of over 5 eV, but those between two metals on one substrate didn't: they were 0.44 eV off against 0.38, though 70% of those measured at 0.2 eV or more had the right sign. The works were compared with those of 62 pairs, mostly from liquid drops on ceramics or glass and then raised by 28% (the median by which the solid metals' calculated surface energies exceed their liquids' measured surface tensions), and were 0.76 J/m² too high on average, most of all on nitrides, SiC and diamond, and their differences were worse than predicting none (1.04 against 0.54 J/m²). The dipole is unchecked. Where two metals' barriers were calculated to differ by 0.65 eV or more, the measured difference was typically a third of that, so a ranking of metals is the calculation's, and may not hold in real contacts. The 25 electron barriers that were calculated at 0.6 eV or less, with 1.5 eV or more for holes, were 0.5 eV too low on average. About a fifth of the library was added after this comparison: most of its magnets, ordered alloys and semimetals, every crystal of over 24 atoms, and those with Pr, Nd or a noble gas. Eleven electron barriers with those metals, seven of them Cr's, were then 0.77 eV off, or 0.43 without Cr on BN, which was 2.2 eV too low. Three more were stopped unfinished.", "properties": {"electron barrier": {"bar": "missed, with an error in a change of substrate of 0.63 eV, against a bar of 0.40 and 1.31 for predicting no change", "least_change_taken_as_resolved": "0.65 eV"}, "hole barrier": {"bar": "missed, with an error in a change of substrate of 0.80 eV, against a bar of 0.40 and 1.71 for predicting no change", "least_change_taken_as_resolved": "0.8 eV"}}, "failed": {"a barrier's change between two metals on one substrate": "an error of 0.44 eV, against a bar of 0.40 and 0.38 for predicting no change", "work of separation": "an error in a change of 1.04 J/m², against a bar of 0.45 and 0.54 for predicting no change"}}, "known_limit": "Against measurements of liquid metals on crystals with a gap, this method's works of separation did worse than predicting no change. They are those of ideal, clean faces, and can be many times the measured ones, above all on diamond, SiC and nitrides. Our DFT code often warns that a k-mesh, which is shifted off Γ, lacks the crystal's symmetry. For 107 bulk crystals with that warning, the HSE06 gaps were within 0.1 eV of VASP's. Its effect on the slabs is untested.", "warnings": ["Nothing tests how far the two crystals would react in time, or whether this interface could be grown. Other faces, endings or oxygen contents can give very different values."], "caution": "Some of these results are doubtful; see the notes after them.", "substrate": {"formula": "MgAl2O4", "space_group": "Fd-3m", "lattice_lengths_A": [8.062, 8.062, 8.062], "face": "(100)", "cells_in_the_ending": 1, "outer_planes_before_relaxing": "AlO₂, Mg at 1.1 Å, Al₂O₄ at 2.1 Å (the cut goes through a plane of Al₂O₄, and leaves it partly filled, with AlO₂)", "on_the_relaxed_bare_face": "each element's outermost atom lies at a depth of 0.0 Å for O, 1.0 Å for Al and 1.2 Å for Mg", "hse06_gap_eV": 7.27, "r2scan_rvv10_gap_without_spin_orbit_coupling_eV": 6.23, "spin_orbit_coupling_included": false, "bare_ionisation_energy_eV": 8.95, "bare_electron_affinity_eV": 1.68}, "film": {"formula": "AuSn", "space_group": "P6_3/mmc", "lattice_lengths_A": [4.334, 4.334, 5.586], "face": "(10-10)", "cells_in_the_ending": 1, "outer_planes_before_relaxing": "Sn, Au₂ at 1.3 Å, Sn at 2.5 Å", "on_the_relaxed_bare_face": "each element's outermost atom lies at a depth of 0.0 Å for Sn and 1.2 Å for Au", "note": "The lattice lengths are the unstrained crystal's, and the bare levels the strained film's.", "bare_work_function_eV": 4.41}, "fit": "4 cells of AuSn(10-10) on 3 of MgAl₂O₄(100), with [0001] along [011], in 97.5 Å² and 253 atoms; the film is strained by +2.1% and −1.4% in the plane and −0.2% along its normal", "values": {"electron_barrier_eV": null, "hole_barrier_eV": null, "work_of_separation_J_per_m2": null, "shortest_distance_across_A": null, "interface_dipole_eV": null}, "standard_errors": {}, "definitions": {"electron_barrier_eV": "The substrate's conduction edge less the Fermi level.", "hole_barrier_eV": "The Fermi level less the substrate's valence edge.", "work_of_separation_J_per_m2": "The energy to part the interface into two relaxed slabs, with the film still strained.", "shortest_distance_across_A": "The shortest distance between an atom of the substrate and one of the film.", "interface_dipole_eV": "How far joining raises the film's levels against the substrate's, from where a common vacuum level puts them."}, "search": ["MgAl₂O₄ ends, before relaxing and in one cell of its face, in AlO₂, Mg at 1.1 Å, Al₂O₄ at 2.1 Å (the cut goes through a plane of Al₂O₄, and leaves it partly filled, with AlO₂)", "AuSn ends, before relaxing and in one cell of its face, in Sn, Au₂ at 1.3 Å, Sn at 2.5 Å"], "other_endings": [], "bonding": null, "structure": {"cell_A": [[5.7, 0.0, 0.0], [0.0, 17.101, 0.0], [0.0, 0.0, 48.0]], "symbols": "O Al O Mg O O Al Al O O Mg O O Al Al O O Mg O O Al Al O O Mg O O Al Al O O Mg O O Al Al O O Mg O O Al Al O O Mg O O Al Al O O Mg O O Al Al O O Mg O Al O O Al O Mg O O Al Al O O Mg O O Al Al O O Mg O O Al Al O O Mg O O Al Al O O Mg O O Al Al O O Mg O O Al Al O O Mg O O Al Al O O Mg O O Al Al O O Mg O Al O O Al O Mg O O Al Al O O Mg O O Al Al O O Mg O O Al Al O O Mg O O Al Al O O Mg O O Al Al O O Mg O O Al Al O O Mg O O Al Al O O Mg O O Al Al O O Mg O Al O Sn Au Au Sn Sn Au Au Sn Sn Au Au Sn Sn Au Au Sn Sn Au Au Sn Sn Au Au Sn Sn Au Au Sn Sn Au Au Sn Sn Au Au Sn Sn Au Au Sn Sn Au Au Sn Sn Au Au Sn Sn Au Au Sn Sn Au Au Sn Sn Au Au Sn Sn Au Au Sn", "substrate_atoms": 189, "positions_from_the_learned_potential_A": [[1.28, 3.2, 6.97], [5.66, 3.94, 7.6], [4.09, 4.57, 7.52], [2.75, 3.1, 8.14], [5.61, 1.12, 9.21], [0.09, 4.37, 9.34], [4.18, 17.01, 9.25], [1.35, 0.05, 9.58], [2.71, 4.44, 9.59], [2.79, 1.27, 9.32], [0.01, 2.7, 10.38], [1.56, 0.08, 11.38], [4.09, 0.01, 11.26], [2.87, 1.45, 11.4], [2.83, 4.28, 11.42], [4.12, 2.85, 11.5], [1.57, 2.84, 11.53], [5.64, 17.1, 12.43], [2.85, 4.12, 13.32], [2.85, 1.58, 13.32], [1.43, 2.85, 13.43], [4.28, 2.85, 13.43], [0.0, 1.58, 13.53], [0.0, 4.12, 13.53], [2.85, 0.0, 14.43], [4.43, 2.85, 15.33], [1.27, 2.85, 15.33], [0.0, 4.28, 15.44], [0.0, 1.43, 15.44], [1.27, 0.0, 15.55], [4.43, 0.0, 15.55], [2.85, 2.85, 16.45], [0.0, 1.27, 17.35], [0.0, 4.43, 17.35], [4.28, 0.0, 17.46], [1.43, 0.0, 17.46], [2.85, 4.43, 17.57], [2.85, 1.27, 17.57], [0.0, 2.85, 18.46], [1.58, 0.0, 19.36], [4.12, 0.0, 19.36], [2.85, 1.43, 19.47], [2.85, 4.28, 19.47], [4.12, 2.85, 19.58], [1.58, 2.85, 19.58], [0.0, 0.04, 20.46], [2.85, 4.09, 21.4], [2.85, 1.58, 21.41], [1.39, 2.8, 21.5], [4.31, 2.8, 21.5], [0.0, 1.63, 21.49], [0.0, 4.18, 21.62], [2.85, 17.09, 22.42], [4.38, 2.93, 23.47], [1.32, 2.93, 23.47], [0.0, 4.32, 23.42], [4.34, 1.47, 24.63], [1.44, 16.89, 23.87], [4.26, 16.89, 23.87], [2.85, 3.84, 24.4], [0.0, 1.56, 25.61], [1.36, 1.47, 24.63], [2.85, 1.97, 25.33], [1.28, 8.9, 6.97], [5.66, 9.64, 7.6], [4.09, 10.27, 7.52], [2.75, 8.8, 8.14], [5.61, 6.82, 9.21], [0.09, 10.07, 9.34], [4.18, 5.61, 9.25], [1.35, 5.75, 9.58], [2.71, 10.14, 9.59], [2.79, 6.97, 9.32], [0.01, 8.4, 10.38], [1.56, 5.78, 11.38], [4.09, 5.71, 11.26], [2.87, 7.15, 11.4], [2.83, 9.98, 11.42], [4.12, 8.55, 11.5], [1.57, 8.54, 11.53], [5.64, 5.7, 12.43], [2.85, 9.82, 13.32], [2.85, 7.28, 13.32], [1.43, 8.55, 13.43], [4.28, 8.55, 13.43], [0.0, 7.28, 13.53], [0.0, 9.82, 13.53], [2.85, 5.7, 14.43], [4.43, 8.55, 15.33], [1.27, 8.55, 15.33], [0.0, 9.98, 15.44], [0.0, 7.13, 15.44], [1.27, 5.7, 15.55], [4.43, 5.7, 15.55], [2.85, 8.55, 16.45], [0.0, 6.97, 17.35], [0.0, 10.13, 17.35], [4.28, 5.7, 17.46], [1.43, 5.7, 17.46], [2.85, 10.13, 17.57], [2.85, 6.97, 17.57], [0.0, 8.55, 18.46], [1.58, 5.7, 19.36], [4.12, 5.7, 19.36], [2.85, 7.13, 19.47], [2.85, 9.98, 19.47], [4.12, 8.55, 19.58], [1.58, 8.55, 19.58], [0.0, 5.74, 20.46], [2.85, 9.79, 21.4], [2.85, 7.28, 21.41], [1.39, 8.5, 21.5], [4.31, 8.5, 21.5], [0.0, 7.33, 21.49], [0.0, 9.88, 21.62], [2.85, 5.69, 22.42], [4.38, 8.63, 23.47], [1.32, 8.63, 23.47], [0.0, 10.02, 23.42], [4.34, 7.17, 24.63], [1.44, 5.49, 23.87], [4.26, 5.49, 23.87], [2.85, 9.54, 24.4], [0.0, 7.26, 25.61], [1.36, 7.17, 24.63], [2.85, 7.67, 25.33], [1.28, 14.6, 6.97], [5.66, 15.34, 7.6], [4.09, 15.97, 7.52], [2.75, 14.5, 8.14], [5.61, 12.53, 9.21], [0.09, 15.78, 9.34], [4.18, 11.31, 9.25], [1.35, 11.45, 9.58], [2.71, 15.84, 9.59], [2.79, 12.67, 9.32], [0.01, 14.1, 10.38], [1.56, 11.48, 11.38], [4.09, 11.41, 11.26], [2.87, 12.85, 11.4], [2.83, 15.68, 11.42], [4.12, 14.25, 11.5], [1.57, 14.25, 11.53], [5.64, 11.4, 12.43], [2.85, 15.52, 13.32], [2.85, 12.98, 13.32], [1.43, 14.25, 13.43], [4.28, 14.25, 13.43], [0.0, 12.98, 13.53], [0.0, 15.52, 13.53], [2.85, 11.4, 14.43], [4.43, 14.25, 15.33], [1.27, 14.25, 15.33], [0.0, 15.68, 15.44], [0.0, 12.83, 15.44], [1.27, 11.4, 15.55], [4.43, 11.4, 15.55], [2.85, 14.25, 16.45], [0.0, 12.67, 17.35], [0.0, 15.83, 17.35], [4.28, 11.4, 17.46], [1.43, 11.4, 17.46], [2.85, 15.83, 17.57], [2.85, 12.67, 17.57], [0.0, 14.25, 18.46], [1.58, 11.4, 19.36], [4.12, 11.4, 19.36], [2.85, 12.83, 19.47], [2.85, 15.68, 19.47], [4.12, 14.25, 19.58], [1.58, 14.25, 19.58], [0.0, 11.44, 20.46], [2.85, 15.49, 21.4], [2.85, 12.98, 21.41], [1.39, 14.2, 21.5], [4.31, 14.2, 21.5], [0.0, 13.04, 21.49], [0.0, 15.58, 21.62], [2.85, 11.39, 22.42], [4.38, 14.33, 23.47], [1.32, 14.33, 23.47], [0.0, 15.73, 23.42], [4.34, 12.87, 24.63], [1.44, 11.19, 23.87], [4.26, 11.19, 23.87], [2.85, 15.24, 24.4], [0.0, 12.96, 25.61], [1.36, 12.87, 24.63], [2.85, 13.37, 25.33], [0.08, 5.61, 41.03], [4.34, 7.75, 39.88], [1.51, 7.75, 39.87], [2.93, 9.88, 38.75], [0.08, 7.73, 37.41], [4.35, 5.59, 36.23], [1.5, 5.59, 36.23], [2.92, 7.73, 34.97], [0.07, 5.59, 33.75], [4.36, 7.74, 32.51], [1.49, 7.74, 32.51], [2.93, 9.88, 31.3], [0.08, 7.8, 29.98], [4.36, 5.67, 28.87], [1.49, 5.66, 28.87], [2.93, 7.8, 27.68], [0.08, 9.89, 41.03], [4.34, 12.02, 39.88], [1.51, 12.02, 39.87], [2.93, 14.16, 38.75], [0.08, 12.01, 37.41], [4.35, 9.87, 36.23], [1.5, 9.87, 36.23], [2.92, 12.0, 34.97], [0.07, 9.87, 33.75], [4.36, 12.01, 32.51], [1.49, 12.01, 32.51], [2.93, 14.15, 31.3], [0.08, 12.07, 29.98], [4.36, 9.94, 28.87], [1.49, 9.94, 28.87], [2.93, 12.08, 27.68], [0.08, 14.16, 41.03], [4.34, 16.3, 39.88], [1.51, 16.3, 39.87], [2.93, 1.33, 38.75], [0.08, 16.28, 37.41], [4.35, 14.14, 36.23], [1.5, 14.14, 36.23], [2.92, 16.28, 34.97], [0.07, 14.14, 33.75], [4.36, 16.29, 32.51], [1.49, 16.29, 32.51], [2.92, 1.33, 31.3], [0.08, 16.35, 29.98], [4.36, 14.21, 28.87], [1.49, 14.22, 28.87], [2.93, 16.36, 27.68], [0.08, 1.33, 41.03], [4.34, 3.47, 39.88], [1.51, 3.47, 39.87], [2.93, 5.61, 38.75], [0.08, 3.45, 37.41], [4.35, 1.32, 36.23], [1.5, 1.32, 36.23], [2.92, 3.45, 34.97], [0.07, 1.32, 33.75], [4.36, 3.46, 32.51], [1.49, 3.46, 32.51], [2.92, 5.6, 31.3], [0.08, 3.52, 29.98], [4.36, 1.39, 28.87], [1.49, 1.39, 28.87], [2.93, 3.53, 27.68]], "relaxed_positions_A": [[1.28, 3.2, 6.97], [5.66, 3.94, 7.6], [4.09, 4.57, 7.52], [2.75, 3.1, 8.14], [5.61, 1.12, 9.21], [0.09, 4.37, 9.34], [4.18, 17.01, 9.25], [1.35, 0.05, 9.58], [2.71, 4.44, 9.59], [2.79, 1.27, 9.32], [0.01, 2.7, 10.38], [1.56, 0.08, 11.38], [4.09, 0.01, 11.26], [2.87, 1.45, 11.4], [2.83, 4.28, 11.42], [4.12, 2.85, 11.5], [1.57, 2.84, 11.53], [5.64, 17.1, 12.43], [2.85, 4.12, 13.32], [2.85, 1.58, 13.32], [1.43, 2.85, 13.43], [4.28, 2.85, 13.43], [0.0, 1.58, 13.53], [0.0, 4.12, 13.53], [2.85, 0.0, 14.43], [4.43, 2.85, 15.33], [1.27, 2.85, 15.33], [0.0, 4.28, 15.44], [0.0, 1.43, 15.44], [1.27, 0.0, 15.55], [4.43, 0.0, 15.55], [2.85, 2.85, 16.45], [0.0, 1.27, 17.35], [0.0, 4.43, 17.35], [4.28, 0.0, 17.46], [1.43, 0.0, 17.46], [2.85, 4.43, 17.57], [2.85, 1.27, 17.57], [0.0, 2.85, 18.46], [1.58, 0.0, 19.36], [4.12, 0.0, 19.36], [2.85, 1.43, 19.47], [2.85, 4.28, 19.47], [4.12, 2.85, 19.58], [1.58, 2.85, 19.58], [-0.0, 0.05, 20.47], [2.85, 4.09, 21.39], [2.85, 1.58, 21.41], [1.4, 2.81, 21.51], [4.3, 2.81, 21.51], [0.0, 1.64, 21.5], [0.0, 4.18, 21.63], [2.85, 17.08, 22.42], [4.37, 2.96, 23.49], [1.33, 2.96, 23.5], [-0.0, 4.33, 23.43], [4.36, 1.46, 24.59], [1.42, 16.91, 23.82], [4.28, 16.91, 23.81], [2.85, 3.85, 24.53], [-0.0, 1.56, 25.61], [1.34, 1.46, 24.59], [2.85, 1.85, 25.31], [1.28, 8.9, 6.97], [5.66, 9.64, 7.6], [4.09, 10.27, 7.52], [2.75, 8.8, 8.14], [5.61, 6.82, 9.21], [0.09, 10.07, 9.34], [4.18, 5.61, 9.25], [1.35, 5.75, 9.58], [2.71, 10.14, 9.59], [2.79, 6.97, 9.32], [0.01, 8.4, 10.38], [1.56, 5.78, 11.38], [4.09, 5.71, 11.26], [2.87, 7.15, 11.4], [2.83, 9.98, 11.42], [4.12, 8.55, 11.5], [1.57, 8.54, 11.53], [5.64, 5.7, 12.43], [2.85, 9.82, 13.32], [2.85, 7.28, 13.32], [1.43, 8.55, 13.43], [4.28, 8.55, 13.43], [0.0, 7.28, 13.53], [0.0, 9.82, 13.53], [2.85, 5.7, 14.43], [4.43, 8.55, 15.33], [1.27, 8.55, 15.33], [0.0, 9.98, 15.44], [0.0, 7.13, 15.44], [1.27, 5.7, 15.55], [4.43, 5.7, 15.55], [2.85, 8.55, 16.45], [0.0, 6.97, 17.35], [0.0, 10.13, 17.35], [4.28, 5.7, 17.46], [1.43, 5.7, 17.46], [2.85, 10.13, 17.57], [2.85, 6.97, 17.57], [0.0, 8.55, 18.46], [1.58, 5.7, 19.36], [4.12, 5.7, 19.36], [2.85, 7.13, 19.47], [2.85, 9.98, 19.47], [4.12, 8.55, 19.58], [1.58, 8.55, 19.58], [-0.0, 5.74, 20.47], [2.85, 9.79, 21.4], [2.85, 7.27, 21.41], [1.4, 8.5, 21.5], [4.31, 8.5, 21.5], [0.0, 7.34, 21.5], [0.0, 9.87, 21.63], [2.85, 5.67, 22.43], [4.36, 8.64, 23.49], [1.34, 8.64, 23.5], [0.0, 10.03, 23.42], [4.36, 7.17, 24.6], [1.43, 5.53, 23.85], [4.27, 5.53, 23.84], [2.85, 9.62, 24.45], [-0.0, 7.3, 25.62], [1.34, 7.17, 24.61], [2.85, 7.64, 25.39], [1.28, 14.6, 6.97], [5.66, 15.34, 7.6], [4.09, 15.97, 7.52], [2.75, 14.5, 8.14], [5.61, 12.53, 9.21], [0.09, 15.78, 9.34], [4.18, 11.31, 9.25], [1.35, 11.45, 9.58], [2.71, 15.84, 9.59], [2.79, 12.67, 9.32], [0.01, 14.1, 10.38], [1.56, 11.48, 11.38], [4.09, 11.41, 11.26], [2.87, 12.85, 11.4], [2.83, 15.68, 11.42], [4.12, 14.25, 11.5], [1.57, 14.25, 11.53], [5.64, 11.4, 12.43], [2.85, 15.52, 13.32], [2.85, 12.98, 13.32], [1.43, 14.25, 13.43], [4.28, 14.25, 13.43], [0.0, 12.98, 13.53], [0.0, 15.52, 13.53], [2.85, 11.4, 14.43], [4.43, 14.25, 15.33], [1.27, 14.25, 15.33], [0.0, 15.68, 15.44], [0.0, 12.83, 15.44], [1.27, 11.4, 15.55], [4.43, 11.4, 15.55], [2.85, 14.25, 16.45], [0.0, 12.67, 17.35], [0.0, 15.83, 17.35], [4.28, 11.4, 17.46], [1.43, 11.4, 17.46], [2.85, 15.83, 17.57], [2.85, 12.67, 17.57], [0.0, 14.25, 18.46], [1.58, 11.4, 19.36], [4.12, 11.4, 19.36], [2.85, 12.83, 19.47], [2.85, 15.68, 19.47], [4.12, 14.25, 19.58], [1.58, 14.25, 19.58], [-0.0, 11.45, 20.47], [2.85, 15.49, 21.39], [2.85, 12.98, 21.41], [1.4, 14.21, 21.51], [4.31, 14.21, 21.51], [0.0, 13.04, 21.52], [0.0, 15.57, 21.63], [2.85, 11.39, 22.4], [4.36, 14.35, 23.5], [1.34, 14.35, 23.51], [0.0, 15.74, 23.42], [4.36, 12.87, 24.58], [1.44, 11.2, 23.83], [4.27, 11.2, 23.83], [2.85, 15.33, 24.57], [-0.0, 12.93, 25.6], [1.35, 12.87, 24.58], [2.85, 13.25, 25.36], [0.08, 5.67, 40.96], [4.34, 7.8, 39.8], [1.51, 7.81, 39.8], [2.93, 9.94, 38.68], [0.08, 7.79, 37.34], [4.35, 5.65, 36.16], [1.5, 5.65, 36.16], [2.93, 7.79, 34.9], [0.08, 5.65, 33.68], [4.36, 7.8, 32.44], [1.5, 7.8, 32.44], [2.92, 9.94, 31.18], [0.08, 7.83, 29.96], [4.38, 5.65, 28.85], [1.47, 5.64, 28.85], [2.92, 7.77, 27.78], [0.08, 9.94, 40.96], [4.34, 12.08, 39.8], [1.51, 12.08, 39.8], [2.93, 14.22, 38.68], [0.08, 12.06, 37.34], [4.35, 9.93, 36.16], [1.5, 9.93, 36.16], [2.93, 12.06, 34.9], [0.08, 9.93, 33.68], [4.36, 12.06, 32.44], [1.49, 12.06, 32.44], [2.93, 14.21, 31.26], [0.07, 12.08, 29.93], [4.38, 9.96, 28.72], [1.47, 9.96, 28.71], [2.92, 12.14, 27.67], [0.08, 14.22, 40.96], [4.34, 16.35, 39.8], [1.51, 16.36, 39.8], [2.93, 1.39, 38.68], [0.08, 16.34, 37.34], [4.35, 14.2, 36.16], [1.5, 14.2, 36.16], [2.93, 16.34, 34.9], [0.08, 14.2, 33.68], [4.37, 16.35, 32.43], [1.49, 16.35, 32.43], [2.93, 1.37, 31.22], [0.07, 16.39, 29.86], [4.36, 14.24, 28.81], [1.48, 14.24, 28.82], [2.92, 16.33, 27.56], [0.08, 1.39, 40.96], [4.34, 3.53, 39.8], [1.51, 3.53, 39.8], [2.93, 5.67, 38.68], [0.08, 3.51, 37.34], [4.35, 1.37, 36.16], [1.5, 1.37, 36.16], [2.93, 3.51, 34.9], [0.08, 1.38, 33.68], [4.36, 3.49, 32.44], [1.49, 3.49, 32.44], [2.92, 5.64, 31.27], [0.08, 3.48, 29.89], [4.34, 1.39, 28.72], [1.51, 1.39, 28.73], [2.93, 3.59, 27.63]], "largest_force_eV_per_A": 0.055}, "notes_on_the_results": {"warnings": ["MgAl₂O₄'s bare levels, and so the dipole, are those of its partly filled plane, and may be far from a real surface's. So may the line-up, where the crystals hardly bond.", "The joined cell has rearranged, moving an atom of O in MgAl₂O₄ by 2.9 Å, and another search could end elsewhere.", "Alone, the slab of MgAl₂O₄ has rearranged, moving an atom of O by 2.8 Å, much as in the joined cell. Its bare levels are that slab's, and the work is measured against it.", "The comparison with measurements had each search's own bare slabs and joined cell, so it doesn't test a work that is found this way."], "why_null": "Values of electron_barrier_eV, hole_barrier_eV, work_of_separation_J_per_m2, shortest_distance_across_A, interface_dipole_eV and bonding that aren't known to be sound are left out."}, "run_times": ["structure search with the learned potential PET-MAD and D3 (253 atoms): 643 s on 16 vCPUs (Intel Xeon).", "r²SCAN+rVV10 potentials and edges of a bulk crystal in our DFT code (14 atoms): 4 s on 16 vCPUs (AMD EPYC).", "HSE06 band edges of a bulk crystal in our DFT code (14 atoms): 11 s on 16 vCPUs (Intel Xeon).", "r²SCAN+rVV10 relaxation of a slab in our DFT code, 4 runs (64 to 253 atoms): 91 to 3,927 s each on 16 vCPUs (AMD EPYC).", "r²SCAN+rVV10 single point of a slab in our DFT code (253 atoms): 397 s on 60 vCPUs (Intel Xeon).", "r²SCAN+rVV10 single point of a slab in our DFT code, 2 runs (64 to 189 atoms): 87 to 273 s each on 16 vCPUs (AMD EPYC, Intel Xeon).", "r²SCAN+rVV10 single point of the table's slab in our DFT code (189 atoms): 86 s on 16 vCPUs (Intel Xeon).", "r²SCAN+rVV10 single point of a slab in our DFT code, 2 runs (253 atoms): 373 to 391 s each on 32 vCPUs (Intel Xeon).", "r²SCAN+rVV10 single point of a slab in our DFT code, 2 runs (64 to 189 atoms): 78 to 128 s each on 16 vCPUs (AMD EPYC, Intel Xeon).", "potentials and band edges of a bulk crystal in our DFT code, in r²SCAN+rVV10 (14 atoms): 9 s on 16 vCPUs (AMD EPYC).", "search of a film's placings with the learned potential PET-MAD and D3 (253 atoms): 123 s on 16 vCPUs (AMD EPYC).", "r²SCAN+rVV10 relaxation of a slab in our DFT code (253 atoms): 370 s on 32 vCPUs (AMD EPYC).", "HSE06 band edges of MgAl₂O₄, at listed points and over the zone, in our DFT code (14 atoms): 17 s on 16 vCPUs (AMD EPYC)."]}